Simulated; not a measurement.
{"material": "P2₁ HfZrO₄(10-2) [ferroelectric hafnia (210)] on Cmc2₁ Bi₂SiO₅(100)", "family": "junctions of semiconductors and insulators", "design": {"substrate": "Bi2SiO5", "film": "HfZrO4 P2_1", "fit": 1}, "method": "One abrupt interface between two stoichiometric slabs in vacuum, at 0 K, with the film strained to the substrate. Indices are on the axes of each space group's standard setting. Each crystal was relaxed beforehand in r²SCAN+rVV10 in VASP. The learned potential PET-MAD ranked its faces and endings, and with D3 chose the arrangement, and but for magnetic metals and some other magnets set the film's thinning and inner displacements and each slab's far face, which DFT holds as they are. r²SCAN+rVV10 in our DFT code (PAW, 480 eV, dipole correction) relaxed up to 6 Å on each side of the interface, and the same atoms of each slab alone, for up to three pairs of endings. The values are those of the pair with the highest work of separation less the cost of its two cuts, which is the potential's less what the bare slabs gain in DFT. Band edges are those of the unstrained bulk crystals in HSE06, plus any spin–orbit shift, lined up by the atoms' potentials in each slab's middle, and followed to the interface along any field there. The spin–orbit shifts of Bi₂SiO₅ are HSE06's own, on that build. They're how far the whole zone's edges move, against the mean potential, when the coupling is turned on. The spin–orbit shifts of HfZrO₄ are from r²SCAN in VASP.", "check_against_measurements": {"summary": "The valence offsets were compared with published measurements on 103 pairs, whatever face was measured, and the conduction offsets on 40, many of them derived from measured gaps. They were 0.91 and 0.93 eV off (root mean square). Half of the valence offsets were within 0.38 eV, but 19 missed by over 1 eV, and the worst by 3.9 eV. Sorted afterwards, those with a face that is said to be made neutral by a partly filled plane, or with a warning of a field, did no better than predicting no change, and those with a gap of over 6 eV were about 1.2 eV off. The work and the dipole are unchecked. About a fifth of the library was added after this comparison: most of its magnets, ordered alloys and semimetals, every crystal of over 24 atoms, and those with Pr, Nd or a noble gas.", "properties": {"valence offset": {"bar": "missed, with a mean error in a change of 0.92 eV, against a bar of 0.35 and 1.76 for predicting no change", "least_change_taken_as_resolved": "0.95 eV"}, "conduction offset": {"bar": "missed, with a mean error in a change of 0.70 eV, against a bar of 0.35 and 1.42 for predicting no change", "least_change_taken_as_resolved": "0.95 eV"}}}, "known_limit": "Our DFT code often warns that a k-mesh, which is shifted off Γ, lacks the crystal's symmetry. For 107 bulk crystals with that warning, the HSE06 gaps were within 0.1 eV of VASP's. Its effect on the slabs is untested.", "warnings": ["HfZrO₄ is a small ordered cell, which stands for a crystal whose mixed atoms are usually disordered. Its gap and band edges may differ from a random one's by a few tenths of an eV.", "Nothing tests how far the two crystals would react in time, or whether this interface could be grown. Other faces, endings or oxygen contents can give very different values."], "caution": "Some of these results are doubtful; see the notes after them.", "substrate": {"formula": "Bi2SiO5", "space_group": "Cmc2_1", "lattice_lengths_A": [15.134, 5.467, 5.31], "face": "(100)", "cells_in_the_ending": 1, "outer_planes_before_relaxing": "O₂, Bi₂ at 1.3 Å, O₂ at 2.4 Å (the cut goes through a plane of O₄, and leaves it partly filled, with O₂)", "on_the_relaxed_bare_face": "each element's outermost atom lies at a depth of 0.0 Å for O, 1.0 Å for Bi and 3.5 Å for Si", "hse06_gap_eV": 3.65, "r2scan_rvv10_gap_without_spin_orbit_coupling_eV": 3.26, "spin_orbit_coupling_included": true, "bare_ionisation_energy_eV": null, "bare_electron_affinity_eV": null}, "film": {"formula": "HfZrO4", "space_group": "P2_1", "lattice_lengths_A": [5.039, 5.06, 5.247], "face": "(10-2)", "cells_in_the_ending": 1, "outer_planes_before_relaxing": "HfO, ZrO at 0.3 Å, O₃ at 0.7 Å, O₂ at 1.1 Å", "on_the_relaxed_bare_face": "each element's outermost atom lies at a depth of 0.0 Å for O, 0.7 Å for Zr and 0.9 Å for Hf", "note": "The lattice lengths are the unstrained crystal's, and the bare levels the strained film's.", "hse06_gap_eV": 5.7, "r2scan_rvv10_gap_without_spin_orbit_coupling_eV": 4.6, "spin_orbit_coupling_included": true, "bare_ionisation_energy_eV": 7.8, "bare_electron_affinity_eV": 2.1}, "fit": "1 cell of HfZrO₄(10-2) on 2 of Bi₂SiO₅(100), with [010] along [001], in 58.1 Å² and 192 atoms; the film is strained by +4.9% and −3.8% in the plane and +0.3% along its normal", "values": {"valence_offset_eV": -0.22, "conduction_offset_eV": 1.84, "work_of_separation_J_per_m2": null, "shortest_distance_across_A": 2.11, "interface_dipole_eV": null, "alignment": "straddling (type I), with the lower conduction edge in Bi₂SiO₅ and the higher valence edge in Bi₂SiO₅"}, "standard_errors": {}, "definitions": {"valence_offset_eV": "The film's valence edge less the substrate's.", "conduction_offset_eV": "The film's conduction edge less the substrate's.", "work_of_separation_J_per_m2": "The energy to part the interface into two relaxed slabs, with the film still strained.", "shortest_distance_across_A": "The shortest distance between an atom of the substrate and one of the film.", "interface_dipole_eV": "How far joining raises the film's levels against the substrate's, from where a common vacuum level puts them."}, "search": ["Bi₂SiO₅ ends, before relaxing and in one cell of its face, in O₂, Bi₂ at 1.3 Å, O₂ at 2.4 Å (the cut goes through a plane of O₄, and leaves it partly filled, with O₂)", "HfZrO₄ ends, before relaxing and in one cell of its face, in HfO, ZrO at 0.3 Å, O₃ at 0.7 Å, O₂ at 1.1 Å", "HfZrO₄'s indices are on its ordered cell's axes, and its (10-2) is the (210) face of its parent ferroelectric hafnia", "HfZrO₄ is chiral, and the search may have laid it in either hand"], "other_endings": [], "bonding": "shortest distance across 2.11 Å (Hf–O, the film's atom first); contacts within 1.17 times their covalent radii and 0.7 Å of both atoms' shortest: Hf–O 3.4 per nm² at 2.11–2.26 Å, O–Bi 5.2 per nm² at 2.20–2.39 Å, Zr–O 3.4 per nm² at 2.23 Å", "structure": {"cell_A": [[5.31, 0.0, 0.0], [0.0, 10.934, 0.0], [0.0, 0.0, 56.0]], "symbols": "O O Bi Bi O O Si Si O O O O Bi Bi O O O O Bi Bi O O Si Si O O O O Bi Bi O O O O Bi Bi O O Si Si O O O O Bi Bi O O O O Bi Bi O O Si Si O O O O Bi Bi O O O O Bi Bi O O Si Si O O O O Bi Bi O O O O Bi Bi O O Si Si O O O O Bi Bi O O Hf O Zr O O O O O O Zr O Hf Hf O Zr O O O O O O Zr O Hf Hf O Zr O O O O O O Zr O Hf Hf O Zr O O O O O O Zr O Hf Hf O Zr O O O O O O Zr O Hf Hf O Zr O O O O O O Zr O Hf Hf O Zr O O O O O O Zr O Hf Hf O Zr O O O O O O Zr O Hf", "substrate_atoms": 96, "positions_from_the_learned_potential_A": [[1.68, 4.93, 7.0], [4.33, 0.54, 7.0], [5.23, 4.47, 7.99], [2.58, 1.0, 7.99], [3.15, 4.85, 9.43], [0.5, 0.62, 9.42], [0.27, 1.76, 10.54], [2.92, 3.71, 10.54], [4.14, 2.57, 10.33], [1.48, 2.9, 10.33], [0.34, 1.19, 12.05], [2.99, 4.29, 12.05], [2.68, 1.21, 13.06], [0.02, 4.26, 13.06], [4.11, 0.05, 14.34], [1.45, 5.41, 14.34], [1.45, 2.68, 14.36], [4.11, 2.79, 14.36], [0.02, 1.52, 15.64], [2.68, 3.94, 15.64], [3.05, 1.78, 16.74], [0.39, 3.68, 16.74], [0.28, 4.49, 18.13], [2.94, 0.98, 18.13], [4.18, 5.34, 18.13], [1.52, 0.13, 18.13], [0.39, 3.68, 19.52], [3.05, 1.78, 19.52], [2.68, 3.94, 20.63], [0.02, 1.52, 20.63], [4.11, 2.79, 21.91], [1.45, 2.68, 21.91], [1.45, 5.41, 21.92], [4.11, 0.05, 21.92], [0.02, 4.26, 23.21], [2.68, 1.21, 23.21], [3.07, 4.47, 24.29], [0.36, 1.1, 24.29], [0.3, 1.84, 25.73], [2.95, 3.74, 25.72], [4.18, 2.66, 25.87], [1.51, 2.97, 25.79], [0.54, 0.89, 27.0], [3.09, 4.74, 27.0], [2.47, 1.38, 29.83], [5.08, 4.35, 28.61], [4.38, 0.57, 29.37], [1.58, 5.2, 29.41], [1.68, 10.39, 7.0], [4.33, 6.01, 7.0], [5.23, 9.94, 7.99], [2.58, 6.46, 7.99], [3.15, 10.32, 9.43], [0.5, 6.09, 9.42], [0.27, 7.23, 10.54], [2.92, 9.18, 10.54], [4.14, 8.04, 10.33], [1.48, 8.37, 10.33], [0.34, 6.65, 12.05], [2.99, 9.76, 12.05], [2.68, 6.68, 13.06], [0.02, 9.72, 13.06], [4.11, 5.52, 14.34], [1.45, 10.88, 14.34], [1.45, 8.15, 14.36], [4.11, 8.25, 14.36], [0.02, 6.99, 15.64], [2.68, 9.41, 15.64], [3.05, 7.25, 16.74], [0.39, 9.15, 16.74], [0.28, 9.95, 18.13], [2.94, 6.45, 18.13], [4.18, 10.8, 18.13], [1.52, 5.6, 18.13], [0.39, 9.15, 19.52], [3.05, 7.25, 19.52], [2.68, 9.41, 20.63], [0.02, 6.99, 20.63], [4.11, 8.25, 21.91], [1.45, 8.15, 21.91], [1.45, 10.88, 21.92], [4.11, 5.52, 21.92], [0.02, 9.72, 23.21], [2.68, 6.68, 23.21], [3.01, 9.82, 24.27], [0.36, 6.51, 24.21], [0.24, 7.16, 25.68], [2.91, 9.12, 25.72], [4.07, 7.9, 25.81], [1.43, 8.32, 25.82], [0.44, 6.13, 26.9], [3.13, 10.04, 27.0], [2.43, 6.54, 28.0], [5.16, 10.14, 28.02], [4.04, 5.98, 29.3], [1.38, 10.51, 29.82], [2.41, 0.02, 48.07], [1.25, 1.34, 48.9], [0.3, 5.43, 48.27], [1.38, 6.89, 49.0], [1.59, 3.9, 48.13], [4.33, 3.72, 47.97], [1.13, 9.43, 48.0], [3.72, 9.28, 47.92], [3.78, 6.14, 47.6], [2.46, 7.75, 47.52], [4.03, 0.94, 47.22], [0.36, 2.31, 47.39], [2.96, 4.41, 46.6], [1.18, 5.79, 46.49], [5.2, 9.72, 46.35], [1.34, 0.53, 46.4], [1.36, 8.19, 45.82], [4.07, 8.06, 45.61], [1.59, 2.99, 45.72], [4.26, 2.88, 45.54], [3.54, 10.42, 45.19], [2.91, 1.37, 45.12], [3.67, 5.45, 44.94], [0.12, 6.66, 44.86], [2.73, 8.83, 44.13], [0.87, 9.92, 44.16], [0.19, 3.15, 43.84], [0.96, 4.98, 43.86], [1.52, 1.5, 43.51], [4.16, 1.41, 43.35], [1.51, 7.32, 43.35], [4.17, 7.22, 43.19], [3.58, 3.75, 42.89], [2.83, 5.61, 42.87], [3.58, 9.8, 42.58], [0.18, 10.9, 42.57], [2.83, 2.13, 41.8], [0.93, 3.22, 41.79], [0.17, 7.41, 41.5], [0.92, 9.27, 41.48], [1.52, 5.8, 41.18], [4.16, 5.71, 41.01], [1.51, 0.68, 41.02], [4.17, 0.59, 40.86], [3.58, 8.05, 40.56], [2.83, 9.91, 40.54], [3.58, 3.17, 40.24], [0.18, 4.26, 40.24], [2.83, 6.43, 39.46], [0.93, 7.52, 39.46], [0.17, 0.78, 39.16], [0.92, 2.64, 39.14], [1.52, 10.1, 38.84], [4.16, 10.01, 38.68], [1.51, 4.98, 38.68], [4.17, 4.89, 38.52], [3.58, 1.42, 38.22], [2.83, 3.28, 38.2], [3.58, 7.47, 37.91], [0.18, 8.56, 37.9], [2.83, 10.73, 37.13], [0.93, 0.89, 37.12], [0.17, 5.08, 36.83], [0.92, 6.94, 36.81], [1.52, 3.47, 36.51], [4.16, 3.38, 36.34], [1.51, 9.29, 36.35], [4.18, 9.19, 36.17], [3.63, 5.71, 35.82], [2.86, 7.55, 35.85], [3.5, 0.75, 35.52], [0.13, 1.92, 35.58], [2.8, 4.06, 34.78], [1.02, 5.22, 34.77], [0.26, 9.34, 34.53], [0.9, 0.31, 34.56], [1.61, 7.81, 34.15], [4.26, 7.7, 34.04], [1.46, 2.63, 34.08], [4.08, 2.43, 33.91], [4.06, 10.17, 33.26], [2.61, 0.84, 33.51], [3.86, 4.79, 33.1], [0.35, 6.28, 33.1], [3.06, 8.43, 32.37], [1.43, 9.85, 32.54], [5.15, 3.04, 32.29], [1.18, 4.57, 32.12], [1.06, 1.52, 31.74], [3.66, 1.23, 31.68], [1.71, 7.02, 31.72], [4.25, 6.81, 31.7], [4.17, 3.68, 30.58], [2.94, 5.39, 31.17], [3.98, 9.22, 30.8], [5.2, 10.67, 31.31]], "relaxed_positions_A": [[1.68, 4.93, 7.0], [4.33, 0.54, 7.0], [5.23, 4.47, 7.99], [2.58, 1.0, 7.99], [3.15, 4.85, 9.43], [0.5, 0.62, 9.42], [0.27, 1.76, 10.54], [2.92, 3.71, 10.54], [4.14, 2.57, 10.33], [1.48, 2.9, 10.33], [0.34, 1.19, 12.05], [2.99, 4.29, 12.05], [2.68, 1.21, 13.06], [0.02, 4.26, 13.06], [4.11, 0.05, 14.34], [1.45, 5.41, 14.34], [1.45, 2.68, 14.36], [4.11, 2.79, 14.36], [0.02, 1.52, 15.64], [2.68, 3.94, 15.64], [3.05, 1.78, 16.74], [0.39, 3.68, 16.74], [0.28, 4.49, 18.13], [2.94, 0.98, 18.13], [4.18, 5.34, 18.13], [1.52, 0.13, 18.13], [0.39, 3.68, 19.52], [3.05, 1.78, 19.52], [2.68, 3.94, 20.63], [0.02, 1.52, 20.63], [4.11, 2.79, 21.91], [1.45, 2.68, 21.91], [1.45, 5.41, 21.92], [4.11, 0.05, 21.92], [0.02, 4.26, 23.21], [2.68, 1.21, 23.21], [3.05, 4.46, 24.28], [0.35, 1.1, 24.28], [0.3, 1.82, 25.72], [2.94, 3.73, 25.71], [4.18, 2.66, 25.86], [1.51, 2.95, 25.8], [0.51, 0.87, 26.99], [3.08, 4.74, 26.98], [2.47, 1.37, 29.83], [5.08, 4.35, 28.6], [4.39, 0.57, 29.38], [1.56, 5.23, 29.4], [1.68, 10.39, 7.0], [4.33, 6.01, 7.0], [5.23, 9.94, 7.99], [2.58, 6.46, 7.99], [3.15, 10.32, 9.43], [0.5, 6.09, 9.42], [0.27, 7.23, 10.54], [2.92, 9.18, 10.54], [4.14, 8.04, 10.33], [1.48, 8.37, 10.33], [0.34, 6.65, 12.05], [2.99, 9.76, 12.05], [2.68, 6.68, 13.06], [0.02, 9.72, 13.06], [4.11, 5.52, 14.34], [1.45, 10.88, 14.34], [1.45, 8.15, 14.36], [4.11, 8.25, 14.36], [0.02, 6.99, 15.64], [2.68, 9.41, 15.64], [3.05, 7.25, 16.74], [0.39, 9.15, 16.74], [0.28, 9.95, 18.13], [2.94, 6.45, 18.13], [4.18, 10.8, 18.13], [1.52, 5.6, 18.13], [0.39, 9.15, 19.52], [3.05, 7.25, 19.52], [2.68, 9.41, 20.63], [0.02, 6.99, 20.63], [4.11, 8.25, 21.91], [1.45, 8.15, 21.91], [1.45, 10.88, 21.92], [4.11, 5.52, 21.92], [0.02, 9.72, 23.21], [2.68, 6.68, 23.21], [3.0, 9.83, 24.28], [0.35, 6.51, 24.21], [0.23, 7.17, 25.67], [2.9, 9.13, 25.72], [4.07, 7.92, 25.79], [1.43, 8.32, 25.82], [0.42, 6.14, 26.91], [3.13, 10.03, 27.02], [2.43, 6.54, 27.97], [5.16, 10.12, 28.03], [4.02, 5.98, 29.29], [1.37, 10.5, 29.83], [2.41, 0.02, 48.06], [1.25, 1.34, 48.89], [0.3, 5.43, 48.27], [1.38, 6.89, 49.0], [1.59, 3.9, 48.12], [4.33, 3.72, 47.97], [1.13, 9.43, 47.99], [3.72, 9.29, 47.92], [3.79, 6.14, 47.6], [2.46, 7.75, 47.52], [4.03, 0.94, 47.21], [0.36, 2.31, 47.38], [2.97, 4.41, 46.59], [1.18, 5.79, 46.48], [5.2, 9.72, 46.34], [1.34, 0.54, 46.39], [1.36, 8.19, 45.81], [4.07, 8.07, 45.61], [1.59, 2.99, 45.71], [4.26, 2.89, 45.53], [3.54, 10.42, 45.19], [2.91, 1.37, 45.11], [3.67, 5.45, 44.94], [0.12, 6.66, 44.86], [2.74, 8.83, 44.13], [0.87, 9.92, 44.16], [0.19, 3.15, 43.84], [0.96, 4.98, 43.85], [1.52, 1.5, 43.51], [4.16, 1.41, 43.34], [1.51, 7.32, 43.35], [4.17, 7.22, 43.19], [3.58, 3.75, 42.89], [2.83, 5.61, 42.87], [3.59, 9.8, 42.57], [0.18, 10.9, 42.56], [2.83, 2.13, 41.79], [0.93, 3.22, 41.79], [0.17, 7.42, 41.49], [0.92, 9.27, 41.47], [1.52, 5.8, 41.17], [4.16, 5.71, 41.01], [1.51, 0.68, 41.01], [4.17, 0.59, 40.85], [3.58, 8.05, 40.55], [2.83, 9.91, 40.53], [3.59, 3.17, 40.24], [0.18, 4.26, 40.23], [2.83, 6.43, 39.46], [0.93, 7.52, 39.45], [0.17, 0.78, 39.16], [0.92, 2.64, 39.14], [1.52, 10.1, 38.84], [4.16, 10.01, 38.67], [1.51, 4.99, 38.68], [4.17, 4.89, 38.52], [3.58, 1.42, 38.22], [2.83, 3.28, 38.2], [3.59, 7.47, 37.9], [0.18, 8.57, 37.9], [2.83, 10.73, 37.12], [0.93, 0.89, 37.12], [0.17, 5.08, 36.82], [0.92, 6.94, 36.8], [1.52, 3.47, 36.5], [4.16, 3.38, 36.34], [1.51, 9.29, 36.34], [4.18, 9.2, 36.16], [3.61, 5.71, 35.81], [2.86, 7.56, 35.85], [3.48, 0.75, 35.51], [0.14, 1.92, 35.58], [2.81, 4.06, 34.77], [1.01, 5.22, 34.76], [0.26, 9.34, 34.53], [0.88, 0.31, 34.56], [1.62, 7.8, 34.15], [4.27, 7.69, 34.04], [1.45, 2.64, 34.08], [4.08, 2.43, 33.91], [4.06, 10.17, 33.26], [2.6, 0.83, 33.5], [3.86, 4.78, 33.09], [0.35, 6.28, 33.1], [3.07, 8.42, 32.36], [1.43, 9.85, 32.56], [5.14, 3.05, 32.29], [1.19, 4.56, 32.11], [1.06, 1.52, 31.75], [3.65, 1.23, 31.68], [1.72, 7.01, 31.72], [4.26, 6.81, 31.69], [4.18, 3.68, 30.58], [2.94, 5.4, 31.15], [3.99, 9.23, 30.8], [5.2, 10.68, 31.32]], "largest_force_eV_per_A": 0.06}, "notes_on_the_results": {"warnings": ["Bi₂SiO₅'s bare levels, and so the dipole, are those of its partly filled plane, and may be far from a real surface's. So may the line-up, where the crystals hardly bond.", "The joined cell has rearranged, moving an atom of Bi in Bi₂SiO₅ by 1.6 Å, and another search could end elsewhere.", "The comparison with measurements had no search of the whole zone, and took every spin–orbit shift from r²SCAN, so it doesn't test how the edges of Bi₂SiO₅ are found here."], "why_null": "Values of bare_ionisation_energy_eV, bare_electron_affinity_eV, work_of_separation_J_per_m2 and interface_dipole_eV that aren't known to be sound are left out."}, "run_times": ["structure search with the learned potential PET-MAD and D3 (192 atoms): 588 s on 16 vCPUs (AMD EPYC).", "r²SCAN+rVV10 potentials and edges of a bulk crystal in our DFT code, 2 runs (12 to 16 atoms): 6 to 9 s each on 16 vCPUs (AMD EPYC).", "HSE06 band edges of a bulk crystal in our DFT code, 2 runs (12 to 16 atoms): 15 to 21 s each on 16 vCPUs (AMD EPYC, Intel Xeon).", "r²SCAN+rVV10 relaxation of a slab in our DFT code, 3 runs (96 to 192 atoms): 103 to 998 s each on 16 vCPUs (AMD EPYC, Intel Xeon).", "r²SCAN+rVV10 single point of a slab in our DFT code, 3 runs (96 to 192 atoms): 38 to 256 s each on 16 vCPUs (AMD EPYC, Intel Xeon).", "HSE06 band edges of Bi₂SiO₅, at listed points and over the zone, in our DFT code (16 atoms): 19 s on 16 vCPUs (AMD EPYC).", "HSE06 band edges of Bi₂SiO₅ over the zone, without and with spin–orbit coupling, each started from r²SCAN, in our DFT code (16 atoms): 125 s on 16 vCPUs (Intel Xeon).", "HSE06 band edges of HfZrO₄, at listed points and over the zone, in our DFT code (12 atoms): 19 s on 16 vCPUs (AMD EPYC)."]}